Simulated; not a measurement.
{"material": "F-43m InAs(110) on P6₃/mmc AgAlO₂(10-10)", "family": "junctions of semiconductors and insulators", "design": {"substrate": "AgAlO2", "film": "InAs", "fit": 1}, "method": "One abrupt interface between two stoichiometric slabs in vacuum, at 0 K, with the film strained to the substrate. Indices are on the axes of each space group's standard setting. Each crystal was relaxed beforehand in r²SCAN+rVV10 in VASP. The learned potential PET-MAD ranked its faces and endings, and with D3 chose the arrangement, and but for magnetic metals and some other magnets set the film's thinning and inner displacements and each slab's far face, which DFT holds as they are. r²SCAN+rVV10 in our DFT code (PAW, 480 eV, dipole correction) relaxed up to 6 Å on each side of the interface, and the same atoms of each slab alone, for up to three pairs of endings. The values are those of the pair with the highest work of separation less the cost of its two cuts, which is the potential's less what the bare slabs gain in DFT. Band edges are those of the unstrained bulk crystals in HSE06, plus any spin–orbit shift from r²SCAN in VASP, lined up by the atoms' potentials in each slab's middle, and followed to the interface along any field there.", "check_against_measurements": {"summary": "The valence offsets were compared with published measurements on 103 pairs, whatever face was measured, and the conduction offsets on 40, many of them derived from measured gaps. They were 0.91 and 0.93 eV off (root mean square). Half of the valence offsets were within 0.38 eV, but 19 missed by over 1 eV, and the worst by 3.9 eV. Sorted afterwards, those with a face that is said to be made neutral by a partly filled plane, or with a warning of a field, did no better than predicting no change, and those with a gap of over 6 eV were about 1.2 eV off. The work and the dipole are unchecked. About a fifth of the library was added after this comparison: most of its magnets, ordered alloys and semimetals, every crystal of over 24 atoms, and those with Pr, Nd or a noble gas.", "properties": {"valence offset": {"bar": "missed, with a mean error in a change of 0.92 eV, against a bar of 0.35 and 1.76 for predicting no change", "least_change_taken_as_resolved": "0.95 eV"}, "conduction offset": {"bar": "missed, with a mean error in a change of 0.70 eV, against a bar of 0.35 and 1.42 for predicting no change", "least_change_taken_as_resolved": "0.95 eV"}}}, "known_limit": "Our DFT code often warns that a k-mesh, which is shifted off Γ, lacks the crystal's symmetry. For 107 bulk crystals with that warning, the HSE06 gaps were within 0.1 eV of VASP's. Its effect on the slabs is untested.", "warnings": ["Nothing tests how far the two crystals would react in time, or whether this interface could be grown. Other faces, endings or oxygen contents can give very different values."], "caution": "Some of these results are doubtful; see the notes after them.", "substrate": {"formula": "AgAlO2", "space_group": "P6_3/mmc", "lattice_lengths_A": [2.869, 2.869, 12.224], "face": "(10-10)", "cells_in_the_ending": 1, "outer_planes_before_relaxing": "AgO₂, Al₂ at 0.8 Å, AgO₂ at 1.7 Å, AgO₂ at 2.5 Å", "on_the_relaxed_bare_face": "each element's outermost atom lies at a depth of 0.0 Å for Ag, 0.2 Å for O and 1.0 Å for Al", "hse06_gap_eV": 2.88, "r2scan_rvv10_gap_without_spin_orbit_coupling_eV": 1.92, "spin_orbit_coupling_included": true, "bare_ionisation_energy_eV": 6.54, "bare_electron_affinity_eV": 3.66}, "film": {"formula": "InAs", "space_group": "F-43m", "lattice_lengths_A": [6.088, 6.088, 6.088], "face": "(110)", "cells_in_the_ending": 1, "outer_planes_before_relaxing": "InAs, InAs at 2.2 Å", "on_the_relaxed_bare_face": "each element's outermost atom lies at a depth of 0.0 Å for As and 0.7 Å for In", "note": "The lattice lengths are the unstrained crystal's, and the bare levels the strained film's.", "hse06_gap_eV": 0.29, "r2scan_rvv10_gap_without_spin_orbit_coupling_eV": 0.12, "spin_orbit_coupling_included": true, "bare_ionisation_energy_eV": 5.15, "bare_electron_affinity_eV": 4.86}, "fit": "4 cells of InAs(110) on 3 of AgAlO₂(10-10), with [1-10] along [1-210], in 105.2 Å² and 280 atoms; the film is strained by +0.4% and +0.0% in the plane and −0.1% along its normal", "values": {"valence_offset_eV": 1.57, "conduction_offset_eV": -1.01, "work_of_separation_J_per_m2": 0.82, "shortest_distance_across_A": 2.08, "interface_dipole_eV": 0.18, "alignment": "straddling (type I), with the lower conduction edge in InAs and the higher valence edge in InAs"}, "standard_errors": {}, "definitions": {"valence_offset_eV": "The film's valence edge less the substrate's.", "conduction_offset_eV": "The film's conduction edge less the substrate's.", "work_of_separation_J_per_m2": "The energy to part the interface into two relaxed slabs, with the film still strained.", "shortest_distance_across_A": "The shortest distance between an atom of the substrate and one of the film.", "interface_dipole_eV": "How far joining raises the film's levels against the substrate's, from where a common vacuum level puts them."}, "search": ["the learned potential PET-MAD, with D3's dispersion, relaxed 32 placings, and has a work of separation of 0.76 J/m² for this one", "AgAlO₂ ends, before relaxing and in one cell of its face, in AgO₂, Al₂ at 0.8 Å, AgO₂ at 1.7 Å, AgO₂ at 2.5 Å", "InAs ends, before relaxing and in one cell of its face, in InAs, InAs at 2.2 Å"], "other_endings": [], "bonding": "shortest distance across 2.08 Å (In–O, the film's atom first); contacts within 1.17 times their covalent radii and 0.7 Å of both atoms' shortest: In–O 4.8 per nm² at 2.08–2.28 Å, As–Ag 3.8 per nm² at 2.37–2.64 Å", "structure": {"cell_A": [[8.608, 0.0, 0.0], [0.0, 12.224, 0.0], [0.0, 0.0, 56.0]], "symbols": "Ag O O Al Al Ag O O Ag O O Al Al Ag O O Ag O O Al Al Ag O O Ag O O Al Al Ag O O Ag O O Al Al Ag O O Ag O O Al Al Ag O O Ag O O Al Al Ag O O Ag O O Al Al Ag O O Ag O O Al Al Ag O O Ag O O Al Al Ag O O Ag O O Al Al Ag O O Ag O O Al Al Ag O O Ag O O Al Al Ag O O Ag O O Al Al Ag O O Ag O O Al Al Ag O O Ag O O Al Al Ag O O Ag O O Al Al Ag O O Ag O O Al Al Ag O O Ag O O Al Al Ag O O Ag O O Al Al Ag O O Ag O O Al Al Ag O O Ag O O Al Al Ag O O Ag O O Al Al Ag O O Ag O O Al Al Ag O O In As In As In As In As In As In As In As In As In As In As In As In As In As In As In As In As In As In As In As In As In As In As In As In As In As In As In As In As In As In As In As In As In As In As In As In As In As In As In As In As In As In As In As In As", "substrate_atoms": 192, "positions_from_the_learned_potential_A": [[0.0, 3.05, 6.55], [8.61, 0.95, 6.73], [8.61, 5.16, 6.73], [1.43, 0.21, 7.57], [1.43, 5.9, 7.57], [2.87, 9.17, 8.27], [2.87, 11.29, 8.27], [2.87, 7.04, 8.27], [1.43, 3.05, 9.15], [1.43, 0.96, 9.26], [1.43, 5.15, 9.26], [8.61, 12.2, 10.02], [8.61, 6.13, 10.02], [1.44, 9.17, 10.81], [1.43, 11.25, 10.84], [1.43, 7.08, 10.84], [0.0, 3.06, 11.66], [0.0, 0.94, 11.68], [8.61, 5.17, 11.68], [1.43, 0.0, 12.5], [1.43, 6.11, 12.5], [2.87, 9.17, 13.33], [2.87, 11.27, 13.33], [2.87, 7.07, 13.33], [1.43, 3.06, 14.16], [1.43, 0.95, 14.16], [1.43, 5.16, 14.16], [0.0, 0.0, 14.99], [0.0, 6.11, 14.99], [1.43, 9.17, 15.81], [1.43, 11.27, 15.81], [1.43, 7.07, 15.81], [0.0, 3.06, 16.64], [0.0, 0.95, 16.64], [0.0, 5.16, 16.64], [1.43, 0.0, 17.47], [1.43, 6.11, 17.47], [2.87, 9.17, 18.3], [2.87, 11.27, 18.3], [2.87, 7.07, 18.3], [1.43, 3.06, 19.13], [1.43, 0.95, 19.13], [1.43, 5.16, 19.13], [0.0, 0.0, 19.95], [0.0, 6.11, 19.95], [1.44, 9.17, 20.83], [1.44, 11.26, 20.81], [1.42, 7.08, 20.79], [0.0, 3.06, 21.66], [0.02, 0.93, 21.61], [8.6, 5.19, 21.61], [1.45, 0.01, 22.44], [1.42, 6.12, 22.41], [2.88, 9.18, 23.43], [2.9, 11.29, 23.35], [2.84, 7.07, 23.28], [1.47, 3.06, 24.19], [1.45, 1.01, 24.05], [1.41, 5.11, 24.04], [8.6, 0.07, 24.92], [8.57, 6.02, 24.9], [1.37, 8.61, 26.94], [1.48, 11.84, 25.94], [1.45, 6.49, 25.98], [2.87, 3.05, 6.55], [2.87, 0.95, 6.73], [2.87, 5.16, 6.73], [4.3, 0.21, 7.57], [4.3, 5.9, 7.57], [5.74, 9.17, 8.27], [5.74, 11.29, 8.27], [5.74, 7.04, 8.27], [4.3, 3.05, 9.15], [4.3, 0.96, 9.26], [4.3, 5.15, 9.26], [2.87, 12.2, 10.02], [2.87, 6.13, 10.02], [4.3, 9.17, 10.81], [4.3, 11.25, 10.84], [4.3, 7.08, 10.84], [2.87, 3.06, 11.66], [2.87, 0.94, 11.68], [2.87, 5.17, 11.68], [4.3, 0.0, 12.5], [4.3, 6.11, 12.5], [5.74, 9.17, 13.33], [5.74, 11.27, 13.33], [5.74, 7.07, 13.33], [4.3, 3.06, 14.16], [4.3, 0.95, 14.16], [4.3, 5.16, 14.16], [2.87, 0.0, 14.99], [2.87, 6.11, 14.99], [4.3, 9.17, 15.81], [4.3, 11.27, 15.81], [4.3, 7.07, 15.81], [2.87, 3.06, 16.64], [2.87, 0.95, 16.64], [2.87, 5.16, 16.64], [4.3, 0.0, 17.47], [4.3, 6.11, 17.47], [5.74, 9.17, 18.3], [5.74, 11.27, 18.3], [5.74, 7.07, 18.3], [4.3, 3.06, 19.13], [4.3, 0.95, 19.13], [4.3, 5.16, 19.13], [2.87, 0.0, 19.95], [2.87, 6.11, 19.95], [4.3, 9.17, 20.83], [4.3, 11.27, 20.8], [4.3, 7.07, 20.79], [2.89, 3.06, 21.67], [2.87, 0.94, 21.6], [2.85, 5.17, 21.59], [4.31, 0.05, 22.41], [4.29, 6.07, 22.39], [5.74, 9.19, 23.43], [5.75, 11.3, 23.3], [5.73, 7.09, 23.26], [4.22, 2.95, 25.25], [4.31, 1.12, 23.96], [4.29, 5.04, 23.95], [2.95, 0.1, 24.91], [2.89, 6.04, 24.8], [4.19, 8.47, 26.62], [4.43, 11.95, 25.94], [4.3, 6.62, 25.74], [5.74, 3.05, 6.55], [5.74, 0.95, 6.73], [5.74, 5.16, 6.73], [7.17, 0.21, 7.57], [7.17, 5.9, 7.57], [0.0, 9.17, 8.27], [8.61, 11.29, 8.27], [8.61, 7.04, 8.27], [7.17, 3.05, 9.15], [7.17, 0.96, 9.26], [7.17, 5.15, 9.26], [5.74, 12.2, 10.02], [5.74, 6.13, 10.02], [7.17, 9.17, 10.81], [7.17, 11.25, 10.84], [7.17, 7.08, 10.84], [5.74, 3.06, 11.66], [5.74, 0.94, 11.68], [5.74, 5.17, 11.68], [7.17, 0.0, 12.5], [7.17, 6.11, 12.5], [8.61, 9.17, 13.33], [8.61, 11.27, 13.33], [8.61, 7.07, 13.33], [7.17, 3.06, 14.16], [7.17, 0.95, 14.16], [7.17, 5.16, 14.16], [5.74, 0.0, 14.99], [5.74, 6.11, 14.99], [7.17, 9.17, 15.81], [7.17, 11.27, 15.81], [7.17, 7.07, 15.81], [5.74, 3.06, 16.64], [5.74, 0.95, 16.64], [5.74, 5.16, 16.64], [7.17, 0.0, 17.47], [7.17, 6.11, 17.47], [8.61, 9.17, 18.3], [8.61, 11.27, 18.3], [8.61, 7.07, 18.3], [7.17, 3.06, 19.13], [7.17, 0.95, 19.13], [7.17, 5.16, 19.13], [5.74, 0.0, 19.95], [5.74, 6.11, 19.95], [7.18, 9.17, 20.83], [7.18, 11.26, 20.79], [7.18, 7.08, 20.79], [5.73, 3.06, 21.68], [5.75, 0.95, 21.59], [5.74, 5.17, 21.59], [7.19, 0.02, 22.4], [7.17, 6.12, 22.4], [0.0, 9.18, 23.47], [0.01, 11.27, 23.36], [8.59, 7.08, 23.37], [7.15, 3.08, 24.23], [7.22, 1.04, 23.98], [7.16, 5.12, 23.99], [5.75, 0.18, 24.78], [5.67, 6.02, 24.76], [7.17, 8.65, 26.22], [7.1, 11.91, 25.92], [7.04, 6.43, 25.96], [6.05, 10.94, 48.72], [8.2, 9.66, 49.45], [8.2, 8.34, 47.14], [6.05, 6.81, 47.03], [6.05, 11.36, 44.88], [8.2, 9.83, 44.93], [8.2, 8.33, 42.76], [6.05, 6.8, 42.76], [1.74, 5.27, 40.61], [8.2, 9.86, 40.61], [8.2, 8.33, 38.46], [1.74, 6.8, 38.46], [6.05, 11.38, 36.31], [8.2, 9.86, 36.31], [8.2, 8.33, 34.16], [6.05, 6.8, 34.16], [6.05, 11.47, 31.93], [8.22, 9.94, 32.09], [8.22, 8.24, 30.12], [6.09, 6.75, 29.91], [5.83, 11.43, 27.59], [8.03, 9.9, 28.16], [6.05, 4.83, 48.72], [8.2, 3.54, 49.45], [8.2, 2.22, 47.14], [6.05, 0.7, 47.03], [6.05, 5.25, 44.88], [8.2, 3.71, 44.93], [8.2, 2.22, 42.76], [6.05, 0.69, 42.76], [1.74, 11.38, 40.61], [8.2, 3.74, 40.61], [8.2, 2.22, 38.46], [1.74, 0.69, 38.46], [6.05, 5.27, 36.31], [8.2, 3.74, 36.31], [8.2, 2.22, 34.16], [6.05, 0.69, 34.16], [6.03, 5.22, 32.05], [8.17, 3.71, 31.98], [8.17, 2.36, 29.7], [6.05, 0.78, 29.73], [6.35, 5.22, 27.78], [8.3, 3.53, 27.32], [1.74, 10.94, 48.72], [3.9, 9.66, 49.45], [3.9, 8.34, 47.14], [1.75, 6.81, 47.03], [1.75, 11.36, 44.88], [3.9, 9.83, 44.93], [3.9, 8.33, 42.76], [1.74, 6.8, 42.76], [6.05, 5.27, 40.61], [3.9, 9.86, 40.61], [3.9, 8.33, 38.46], [6.05, 6.8, 38.46], [1.74, 11.38, 36.31], [3.9, 9.86, 36.31], [3.9, 8.33, 34.16], [1.74, 6.8, 34.16], [1.78, 11.44, 31.98], [3.92, 9.89, 32.09], [3.9, 8.21, 30.08], [1.74, 6.72, 29.91], [1.51, 11.45, 27.96], [3.7, 10.06, 28.29], [1.74, 4.83, 48.72], [3.9, 3.54, 49.45], [3.9, 2.22, 47.14], [1.75, 0.7, 47.03], [1.75, 5.25, 44.88], [3.9, 3.71, 44.93], [3.9, 2.22, 42.76], [1.74, 0.69, 42.76], [6.05, 11.38, 40.61], [3.9, 3.74, 40.61], [3.9, 2.22, 38.46], [6.05, 0.69, 38.46], [1.74, 5.27, 36.31], [3.9, 3.74, 36.31], [3.9, 2.22, 34.16], [1.74, 0.69, 34.16], [1.74, 5.19, 32.06], [3.89, 3.7, 31.97], [3.94, 2.34, 29.67], [1.73, 0.89, 29.91], [1.7, 5.16, 27.78], [4.02, 3.9, 27.53]], "relaxed_positions_A": [[0.0, 3.05, 6.55], [8.61, 0.95, 6.73], [8.61, 5.16, 6.73], [1.43, 0.21, 7.57], [1.43, 5.9, 7.57], [2.87, 9.17, 8.27], [2.87, 11.29, 8.27], [2.87, 7.04, 8.27], [1.43, 3.05, 9.15], [1.43, 0.96, 9.26], [1.43, 5.15, 9.26], [8.61, 12.2, 10.02], [8.61, 6.13, 10.02], [1.44, 9.17, 10.81], [1.43, 11.25, 10.84], [1.43, 7.08, 10.84], [0.0, 3.06, 11.66], [0.0, 0.94, 11.68], [8.61, 5.17, 11.68], [1.43, 0.0, 12.5], [1.43, 6.11, 12.5], [2.87, 9.17, 13.33], [2.87, 11.27, 13.33], [2.87, 7.07, 13.33], [1.43, 3.06, 14.16], [1.43, 0.95, 14.16], [1.43, 5.16, 14.16], [0.0, 0.0, 14.99], [0.0, 6.11, 14.99], [1.43, 9.17, 15.81], [1.43, 11.27, 15.81], [1.43, 7.07, 15.81], [0.0, 3.06, 16.64], [0.0, 0.95, 16.64], [0.0, 5.16, 16.64], [1.43, 0.0, 17.47], [1.43, 6.11, 17.47], [2.87, 9.17, 18.3], [2.87, 11.27, 18.3], [2.87, 7.07, 18.3], [1.43, 3.06, 19.13], [1.43, 0.95, 19.13], [1.43, 5.16, 19.13], [0.0, 0.0, 19.95], [0.0, 6.11, 19.95], [1.43, 9.17, 20.86], [1.44, 11.26, 20.81], [1.43, 7.08, 20.79], [-0.0, 3.05, 21.66], [0.02, 0.93, 21.6], [8.6, 5.18, 21.61], [1.45, 0.01, 22.44], [1.42, 6.11, 22.41], [2.87, 9.17, 23.49], [2.9, 11.29, 23.36], [2.84, 7.06, 23.29], [1.46, 3.05, 24.18], [1.45, 1.01, 24.04], [1.41, 5.09, 24.03], [8.61, 0.07, 24.92], [8.57, 6.0, 24.9], [1.33, 8.67, 26.7], [1.48, 11.88, 25.95], [1.45, 6.47, 25.97], [2.87, 3.05, 6.55], [2.87, 0.95, 6.73], [2.87, 5.16, 6.73], [4.3, 0.21, 7.57], [4.3, 5.9, 7.57], [5.74, 9.17, 8.27], [5.74, 11.29, 8.27], [5.74, 7.04, 8.27], [4.3, 3.05, 9.15], [4.3, 0.96, 9.26], [4.3, 5.15, 9.26], [2.87, 12.2, 10.02], [2.87, 6.13, 10.02], [4.3, 9.17, 10.81], [4.3, 11.25, 10.84], [4.3, 7.08, 10.84], [2.87, 3.06, 11.66], [2.87, 0.94, 11.68], [2.87, 5.17, 11.68], [4.3, 0.0, 12.5], [4.3, 6.11, 12.5], [5.74, 9.17, 13.33], [5.74, 11.27, 13.33], [5.74, 7.07, 13.33], [4.3, 3.06, 14.16], [4.3, 0.95, 14.16], [4.3, 5.16, 14.16], [2.87, 0.0, 14.99], [2.87, 6.11, 14.99], [4.3, 9.17, 15.81], [4.3, 11.27, 15.81], [4.3, 7.07, 15.81], [2.87, 3.06, 16.64], [2.87, 0.95, 16.64], [2.87, 5.16, 16.64], [4.3, 0.0, 17.47], [4.3, 6.11, 17.47], [5.74, 9.17, 18.3], [5.74, 11.27, 18.3], [5.74, 7.07, 18.3], [4.3, 3.06, 19.13], [4.3, 0.95, 19.13], [4.3, 5.16, 19.13], [2.87, 0.0, 19.95], [2.87, 6.11, 19.95], [4.3, 9.17, 20.85], [4.31, 11.26, 20.8], [4.3, 7.07, 20.79], [2.89, 3.05, 21.68], [2.86, 0.94, 21.6], [2.84, 5.16, 21.59], [4.31, 0.05, 22.41], [4.29, 6.06, 22.39], [5.73, 9.19, 23.46], [5.75, 11.3, 23.3], [5.73, 7.07, 23.27], [4.2, 2.94, 25.23], [4.31, 1.12, 23.95], [4.29, 5.01, 23.94], [2.94, 0.1, 24.91], [2.89, 6.0, 24.8], [4.13, 8.52, 26.39], [4.43, 11.97, 25.94], [4.3, 6.57, 25.76], [5.74, 3.05, 6.55], [5.74, 0.95, 6.73], [5.74, 5.16, 6.73], [7.17, 0.21, 7.57], [7.17, 5.9, 7.57], [0.0, 9.17, 8.27], [8.61, 11.29, 8.27], [8.61, 7.04, 8.27], [7.17, 3.05, 9.15], [7.17, 0.96, 9.26], [7.17, 5.15, 9.26], [5.74, 12.2, 10.02], [5.74, 6.13, 10.02], [7.17, 9.17, 10.81], [7.17, 11.25, 10.84], [7.17, 7.08, 10.84], [5.74, 3.06, 11.66], [5.74, 0.94, 11.68], [5.74, 5.17, 11.68], [7.17, 0.0, 12.5], [7.17, 6.11, 12.5], [8.61, 9.17, 13.33], [8.61, 11.27, 13.33], [8.61, 7.07, 13.33], [7.17, 3.06, 14.16], [7.17, 0.95, 14.16], [7.17, 5.16, 14.16], [5.74, 0.0, 14.99], [5.74, 6.11, 14.99], [7.17, 9.17, 15.81], [7.17, 11.27, 15.81], [7.17, 7.07, 15.81], [5.74, 3.06, 16.64], [5.74, 0.95, 16.64], [5.74, 5.16, 16.64], [7.17, 0.0, 17.47], [7.17, 6.11, 17.47], [8.61, 9.17, 18.3], [8.61, 11.27, 18.3], [8.61, 7.07, 18.3], [7.17, 3.06, 19.13], [7.17, 0.95, 19.13], [7.17, 5.16, 19.13], [5.74, 0.0, 19.95], [5.74, 6.11, 19.95], [7.18, 9.17, 20.85], [7.18, 11.26, 20.79], [7.18, 7.08, 20.79], [5.72, 3.06, 21.69], [5.75, 0.95, 21.58], [5.74, 5.17, 21.58], [7.19, 0.01, 22.41], [7.17, 6.11, 22.4], [0.0, 9.17, 23.51], [0.01, 11.27, 23.36], [8.59, 7.07, 23.37], [7.13, 3.07, 24.22], [7.21, 1.04, 23.97], [7.16, 5.1, 23.99], [5.75, 0.18, 24.79], [5.68, 6.0, 24.76], [7.11, 8.68, 26.09], [7.11, 11.94, 25.93], [7.05, 6.43, 25.96], [6.06, 10.97, 48.72], [8.21, 9.68, 49.45], [8.22, 8.36, 47.14], [6.06, 6.84, 47.03], [6.06, 11.39, 44.88], [8.21, 9.85, 44.93], [8.21, 8.36, 42.76], [6.06, 6.83, 42.76], [1.76, 5.3, 40.61], [8.21, 9.88, 40.61], [8.21, 8.36, 38.46], [1.76, 6.83, 38.46], [6.06, 11.41, 36.31], [8.21, 9.88, 36.31], [8.21, 8.36, 34.16], [6.06, 6.83, 34.16], [6.06, 11.48, 31.94], [8.22, 9.95, 32.07], [8.21, 8.26, 30.07], [6.08, 6.77, 29.9], [5.86, 11.45, 27.61], [8.04, 9.88, 28.07], [6.06, 4.86, 48.72], [8.21, 3.57, 49.45], [8.22, 2.25, 47.14], [6.06, 0.73, 47.03], [6.06, 5.28, 44.88], [8.21, 3.74, 44.93], [8.21, 2.24, 42.76], [6.06, 0.72, 42.76], [1.76, 11.41, 40.61], [8.21, 3.77, 40.61], [8.21, 2.24, 38.46], [1.76, 0.72, 38.46], [6.06, 5.3, 36.31], [8.21, 3.77, 36.31], [8.21, 2.24, 34.16], [6.06, 0.72, 34.16], [6.03, 5.25, 32.05], [8.18, 3.75, 31.99], [8.19, 2.37, 29.72], [6.07, 0.79, 29.75], [6.37, 5.24, 27.78], [8.31, 3.53, 27.33], [1.76, 10.97, 48.72], [3.91, 9.68, 49.45], [3.91, 8.36, 47.14], [1.76, 6.84, 47.03], [1.76, 11.39, 44.88], [3.91, 9.85, 44.93], [3.91, 8.36, 42.76], [1.76, 6.83, 42.76], [6.06, 5.3, 40.61], [3.91, 9.88, 40.61], [3.91, 8.36, 38.46], [6.06, 6.83, 38.46], [1.76, 11.41, 36.31], [3.91, 9.88, 36.31], [3.91, 8.36, 34.16], [1.76, 6.83, 34.16], [1.79, 11.46, 31.99], [3.93, 9.91, 32.05], [3.89, 8.25, 30.0], [1.74, 6.74, 29.91], [1.52, 11.42, 27.98], [3.72, 10.04, 28.16], [1.76, 4.86, 48.72], [3.91, 3.57, 49.45], [3.91, 2.25, 47.14], [1.76, 0.73, 47.03], [1.76, 5.28, 44.88], [3.91, 3.74, 44.93], [3.91, 2.24, 42.76], [1.76, 0.72, 42.76], [6.06, 11.41, 40.61], [3.91, 3.77, 40.61], [3.91, 2.24, 38.46], [6.06, 0.72, 38.46], [1.76, 5.3, 36.31], [3.91, 3.77, 36.31], [3.91, 2.24, 34.16], [1.76, 0.72, 34.16], [1.75, 5.23, 32.06], [3.9, 3.72, 31.97], [3.95, 2.35, 29.67], [1.75, 0.9, 29.91], [1.71, 5.18, 27.79], [4.04, 3.91, 27.51]], "largest_force_eV_per_A": 0.023}, "notes_on_the_results": {"warnings": ["r²SCAN all but closes InAs's gap, so its edges are less sure.", "The crystals have begun to react or mix, and the values include that. These atoms have lost at least half of their shortest bonds to their own crystal, and are bonded to the other: 3 Ag of AgAlO₂ (from O to As)."]}, "run_times": ["structure search with the learned potential PET-MAD and D3 (280 atoms): 752 s on 16 vCPUs (AMD EPYC).", "r²SCAN+rVV10 potentials and edges of a bulk crystal in our DFT code, 2 runs (2 to 8 atoms): 3 to 4 s each on 16 vCPUs (AMD EPYC).", "HSE06 band edges of a bulk crystal in our DFT code, 2 runs (2 to 8 atoms): 6 to 8 s each on 16 vCPUs (AMD EPYC).", "r²SCAN+rVV10 relaxation of a slab in our DFT code, 3 runs (88 to 280 atoms): 89 to 1,718 s each on 16 vCPUs (Intel Xeon).", "r²SCAN+rVV10 single point of a slab in our DFT code (280 atoms): 511 s on 60 vCPUs (Intel Xeon).", "r²SCAN+rVV10 single point of a slab in our DFT code, 2 runs (88 to 192 atoms): 142 to 389 s each on 16 vCPUs (Intel Xeon)."]}